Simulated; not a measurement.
{"reaction": "Ru(EtCp)(dmpd) + H → Ru(cyclo[C(CH2CH2)CHCHCHCH])(dmpd) + H2", "what": "Abstraction in the gas: H takes H from C.", "abbreviations": {"dmpd": "2,4-dimethylpentadienyl, C7H11", "EtCp": "ethylcyclopentadienyl, C7H9"}, "about": "One reaction of two uncharged molecules in the gas. The first is a precursor for atomic layer or chemical vapour deposition, a fragment of one or the product of its earlier exchanges, and the other a co-reactant, etchant, by-product or radical that it may meet. Such reactions run where doses overlap, and are only analogues of those on a surface. The reaction was listed by rule, so the same pair may react faster in another way, and its molecules may never have been made. Each is taken as a monomer, though some, such as BH3 and many of Al's, dimerise. Formulas show which atoms are joined, and no multiple bonds.", "method": {"program": "PySCF 2.15.1, in Gaussian basis sets with density fitting. Elements beyond Kr have scalar-relativistic core potentials, and lighter ones no relativity.", "search": "The learned potential OrbMol-v2 searched each molecule's shapes, conformers and spins. It sought the path from random guesses with the bonds half made, and by drawing the free molecules together, and followed each saddle down on both sides. Isomers of one complex are taken to interconvert freely.", "structures": "The lowest few forms of each molecule and the lowest path's saddles were relaxed in ωB97X-D3(BJ), in def2-TZVP with def2-SVP on C and H. So were that path's intermediates, and the reactants' complex and the deepest one where the potential binds them by over 34 kJ/mol, in one whole spin. That functional also gave the harmonic vibrations (by finite differences), the dipoles, the Mayer bond orders and the Hirshfeld charges, whose free atoms are spherical, spin-restricted Hartree–Fock ones.", "energies": "Single points on those structures in def2-TZVPD, with no counterpoise correction. ωB97M-V is the main method, and each molecule has the spin that is lowest in it. Open shells are unrestricted, and so is a singlet saddle, pair's complex or molecule with a partly filled d shell, where ωB97X-D3(BJ) finds that lower. Those states were tested for stability only in that functional, from which the others start. The d⁰ molecules of Cr, Ru and Os were tested too, unless a doubt says otherwise, but are taken as open shells only where all four functionals prefer that by 8 kJ/mol or more, since exact exchange favours it. Other singlet molecules are restricted and untested. r²SCAN has no exact exchange, and usually puts barriers too low. Spin–orbit coupling is left out, but for the levels of free O, OH and halogen atoms, which are from separate first-order PBE0 runs in our DFT code.", "thermal_terms": "Ideal gases at 1 bar, of rigid rotors with unscaled harmonic vibrations, each in one conformer. The entropy of modes under about 100 cm⁻¹ is damped by Grimme's formula. All the methods share these terms.", "rates": "Transition-state theory from the free reactants over each saddle, with Eckart's tunnelling. That is in series with their meeting, as hard spheres 5 Å across, and with the products' parting, by detailed balance with such a meeting (or for a single product, with its falling apart at kT/h). They're forward rates, in the limit of high pressure, with any complex in a steady state. An error of 10 kJ/mol changes one eightfold at 300 °C. The shared entropies' error can be tenfold too, and isn't in the spread."}, "known_errors": ["Against measurements on small molecules, ωB97M-V missed three of our five marks. Its reaction enthalpies are off by 7 kJ/mol on average (8%) in 27 cases with no transition metal, which passed, and by 20 (24%) in 14 with one, which missed. Its 16 rates of abstraction are off threefold on average, which passed. Its 12 other rates are off twentyfold, and their changes between like cases by 106%, which missed. The worst are its only two of transition metals: Ti(NMe2)4 with NH3 is ten million times too slow, for no known reason, and Fe(CO)4 with H2, which changes spin, 20,000 times too fast. Its 20 activation energies are off by 7 kJ/mol (42%), which missed. In that order CCSD(T), which lacks that Ti case, is off by 6%, 16%, elevenfold, eightfold and 21%. Four more cases have no calculated rate. Nearly all the rates are of silanes and germanes, and none is of Mo, W, Ru, Rh or Ir, nor of an exchange between centres, a silylation, an addition to an oxo or a transfer of O.", "In 47 random cases with a rate, most of them small, a separate search from other random starts gave one over ten times higher in 1 (2%), by 300,000 times, and over ten times lower in 2.", "DFT refines only the potential's lowest saddle for a stage, unless that fails. "], "molecules": {"Ru(EtCp)(dmpd)": {"spin": "singlet", "reacting_bonds": ["C–H 1.10 Å, order 0.97"], "charges_e": ["Ru +0.34", "C -0.12"], "dipole_D": 1.03, "symmetry_number": 1}, "H": {"spin": "doublet", "dipole_D": 0.0, "symmetry_number": 1}, "Ru(cyclo[C(CH2CH2)CHCHCHCH])(dmpd)": {"search": "This form is from a further search, which started from a like molecule's form. It's 43 kJ/mol under the first search's in ωB97M-V, from which the path was sought.", "spin": "doublet", "charges_e": ["Ru +0.34"], "dipole_D": 1.53, "symmetry_number": 1}, "H2": {"spin": "singlet", "reacting_bonds": ["H–H 0.76 Å, order 1.00"], "dipole_D": 0.0, "symmetry_number": 2}}, "reaction_enthalpy_at_298_K_kJ_mol": {"ωB97M-V": -7.7, "PW6B95-D3(BJ)": -12.0, "PBE0-D3(BJ)": -6.4, "r²SCAN-D4": -26.5, "range": "20.1 kJ/mol, 153% of their mean size", "signs": "agree"}, "of_which_zero_point_kJ_mol": -13.5, "reaction_entropy_at_298_K_J_mol_K": 25.6, "ωB97M-V_reaction_free_energy_at_1_bar_kJ_mol": {"100 °C": -17.5, "200 °C": -20.6, "300 °C": -23.8, "400 °C": -27.2}, "paths": [{"whole_spin": "doublet", "tries": 224, "path": "The lowest found. A lower one may exist.", "stages": [{"saddle_between": "the reactants' complex and the products' complex, by descents on the potential, whose saddle is like this one", "imaginary_mode_cm-1": "1401i", "enthalpy_over_the_free_reactants_at_298_K_kJ_mol": {"ωB97M-V": 37.2, "PW6B95-D3(BJ)": 27.6, "PBE0-D3(BJ)": 24.7, "r²SCAN-D4": 8.6, "range": "28.6 kJ/mol, 117% of their mean size", "signs": "agree"}, "of_which_zero_point_kJ_mol": -6.9, "entropy_at_298_K_J_mol_K": -97.3, "parting": ["C–H 1.39 Å, order 0.44"], "forming": ["H–H 0.93 Å, order 0.55"], "charge_on_the_first_reactants_atoms_e": 0.04, "spin_on_them": 0.61, "structure_Å": "Ru 0.00 0.00 0.00; C -0.29 1.29 1.68; H -0.38 2.36 1.50; H 0.36 1.05 2.53; C -1.49 0.54 1.43; C -2.78 1.24 1.08; H -3.35 1.48 2.00; H -3.42 0.62 0.44; H -2.57 2.19 0.57; C -1.45 -0.89 1.34; H -2.39 -1.38 1.05; C -0.27 -1.70 1.27; C 1.02 -1.13 1.51; H 1.86 -1.77 1.21; H 1.23 -0.55 2.41; C -0.41 -3.12 0.77; H -0.49 -3.82 1.62; H 0.48 -3.41 0.19; H -1.30 -3.25 0.14; C -2.86 -1.14 -2.25; H -2.30 -2.11 -3.08; H -3.91 -1.20 -2.56; H -2.68 -1.55 -1.25; C -2.18 0.17 -2.54; H -2.75 0.99 -2.06; H -2.22 0.38 -3.62; C -0.75 0.26 -2.07; C -0.10 1.45 -1.61; H -0.57 2.43 -1.51; C 1.28 1.14 -1.34; H 2.04 1.83 -1.00; C 1.46 -0.25 -1.62; H 2.39 -0.80 -1.50; C 0.22 -0.79 -2.07; H 0.05 -1.82 -2.37; H -1.92 -2.72 -3.66"}], "lowest_complexes_found": [{"what": "the reactants' complex", "enthalpy_over_the_free_reactants_at_298_K_kJ_mol": {"ωB97M-V": -80.3, "PW6B95-D3(BJ)": -74.6, "PBE0-D3(BJ)": -73.5, "r²SCAN-D4": -87.0, "range": "13.5 kJ/mol, 17% of their mean size", "signs": "agree"}, "entropy_at_298_K_J_mol_K": -84.7, "parting": ["C–H 1.10 Å, order 0.97"], "forming": ["H–H 2.56 Å, order 0.00"], "other_bonds_between_the_two": ["Ru–H 1.59 Å, order 0.85"], "charge_on_the_first_reactants_atoms_e": 0.09, "spin_on_them": 0.95}]}], "rates": {"°C": [100, 200, 300, 400], "log10_rate_constant_cm3_per_molecule_and_s": {"ωB97M-V": [-16.1, -15.1, -14.3, -13.8], "PW6B95-D3(BJ)": [-14.8, -14.0, -13.4, -13.0], "PBE0-D3(BJ)": [-14.4, -13.7, -13.2, -12.8], "r²SCAN-D4": [-12.2, -12.0, -11.7, -11.6], "range": [3.9, 3.1, 2.6, 2.2]}, "ωB97M-V_log10_chance_per_collision": [-7.4, -6.5, -5.8, -5.2], "ωB97M-V_limited_at_300_°C_by": "a saddle", "ωB97M-V_tunnelling_factor_at_the_highest_saddle": [4.0, 2.3, 1.8, 1.5]}, "run_times": ["search over shapes, conformers and spins, with the learned potential OrbMol-v2, 2 runs (34 to 35 atoms): 311 to 433 s each on 16 vCPUs (AMD EPYC).", "ωB97X-D3(BJ) relaxations and vibrations, and single points in four functionals, in PySCF, 3 runs (34 to 35 atoms): 7,473 to 8,409 s each on 16 vCPUs (AMD EPYC, Intel Xeon).", "ωB97X-D3(BJ) relaxations and vibrations, and single points in four functionals, in PySCF, 2 runs (1 to 2 atoms): 3 to 8 s each on 4 vCPUs (AMD EPYC).", "search over shapes, conformers and spins, with the learned potential OrbMol-v2 (2 atoms): 12 s on 4 vCPUs (Intel Xeon).", "search for a reaction's path, with the learned potential OrbMol-v2, 2 runs (36 atoms): 921 to 1,852 s each on 16 vCPUs (AMD EPYC, Intel Xeon).", "ωB97X-D3(BJ) saddle search and vibrations, and single points in four functionals, in PySCF (36 atoms): 8,282 s on 16 vCPUs (AMD EPYC).", "ωB97X-D3(BJ) relaxation of a complex, its vibrations, and single points in four functionals, in PySCF (36 atoms): 11,471 s on 16 vCPUs (AMD EPYC)."]}